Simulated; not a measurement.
{"series": "C in conducting nitrides, at vacancies", "what_changes": "the host", "about": "These values are gathered from the members' own records, and the series may have further members that aren't given here. A pair of members is compared in the methods that have both. The methods disagree on it if two put it in opposite orders, each by more than any stated margin, and it's otherwise too close to tell if one is within that margin. Signs are counted likewise. A percentage is null where the mean size is within the margin. Agreement between methods doesn't show that they're right.", "quantities": [{"quantity": "the static solution energy from the guest's element, with the removed atom going to its own pure element, in eV", "methods_and_checks": ["The guest's element is taken as diamond, which is not its standard state. Calculated in VASP, in an ideal crystal, at r²SCAN's structures, which began from learned potentials' searches. The other methods are single points. We found no sound measurement for this sort of guest and host, so these values are unchecked."], "members": [{"member": "TiN (N site)", "r²SCAN": 1.55, "r²SCAN+rVV10": 1.7, "PBEsol": 1.83, "RPBE": 1.06}, {"member": "TiN (Ti site)", "note": "That vacancy isn't a plain one: with the guest a host atom leaves its site.", "r²SCAN": 7.47, "r²SCAN+rVV10": 7.67, "PBEsol": 8.11, "RPBE": 6.99}, {"member": "Ti₂AlN (Al site)", "note": "In the lowest interstitial at least one of the host's atoms has left its own site, which may take a high barrier. The values assume that such an atom stays near, though it may go off altogether and leave the guest with a vacancy. By the quicker settings, the guest in the undisturbed crystal lies about 0.6 eV higher, and would have a higher solution energy, a stronger binding to vacancies and perhaps a lower barrier, by up to that much. The guest is hardly bound, or repelled, at the places tried near that vacancy, and one further off may bind it more. Its own record lists a doubt.", "r²SCAN": 3.78, "r²SCAN+rVV10": 3.84, "PBEsol": 3.84, "RPBE": 3.61}, {"member": "Ti₂AlN (N site)", "note": "In the lowest interstitial at least one of the host's atoms has left its own site, which may take a high barrier. The values assume that such an atom stays near, though it may go off altogether and leave the guest with a vacancy. By the quicker settings, the guest in the undisturbed crystal lies about 0.6 eV higher, and would have a higher solution energy, a stronger binding to vacancies and perhaps a lower barrier, by up to that much. Its own record lists a doubt.", "r²SCAN": 1.73, "r²SCAN+rVV10": 1.88, "PBEsol": 1.96, "RPBE": 1.18}, {"member": "Ti₂AlN (Ti site)", "note": "In the lowest interstitial at least one of the host's atoms has left its own site, which may take a high barrier. The values assume that such an atom stays near, though it may go off altogether and leave the guest with a vacancy. By the quicker settings, the guest in the undisturbed crystal lies about 0.6 eV higher, and would have a higher solution energy, a stronger binding to vacancies and perhaps a lower barrier, by up to that much. The guest is hardly bound, or repelled, at the places tried near that vacancy, and one further off may bind it more. Its own record lists a doubt.", "r²SCAN": 4.67, "r²SCAN+rVV10": 4.82, "PBEsol": 4.94, "RPBE": 4.36}, {"member": "Ti₂N (N site)", "note": "This crystal has empty places, and in the lowest interstitial at least one of its atoms has left its own site, which may take a high barrier. By the quicker settings, the guest in the undisturbed crystal lies about 0.1 eV higher, and would have a higher solution energy, a stronger binding to vacancies and perhaps a lower barrier, by up to that much. Its own record lists a doubt.", "r²SCAN": 1.92, "r²SCAN+rVV10": 2.07, "PBEsol": 2.18, "RPBE": 1.38}, {"member": "Ti₂N (Ti site)", "note": "This crystal has empty places, and in the lowest interstitial at least one of its atoms has left its own site, which may take a high barrier. By the quicker settings, the guest in the undisturbed crystal lies about 0.1 eV higher, and would have a higher solution energy, a stronger binding to vacancies and perhaps a lower barrier, by up to that much. Its own record lists a doubt.", "r²SCAN": 3.1, "r²SCAN+rVV10": 3.24, "PBEsol": 3.42, "RPBE": 2.88}, {"member": "ordered TiAlN₂ (Al site)", "note": "That vacancy isn't a plain one: when alone a host atom takes another element's site, and with the guest a host atom leaves its site. The guest is hardly bound, or repelled, at the places tried near that vacancy, and one further off may bind it more.", "r²SCAN": 5.7, "r²SCAN+rVV10": 5.88, "PBEsol": 6.27, "RPBE": 5.2}, {"member": "ordered TiAlN₂ (N site)", "r²SCAN": 2.1, "r²SCAN+rVV10": 2.24, "PBEsol": 2.35, "RPBE": 1.55}, {"member": "ordered TiAlN₂ (Ti site)", "note": "That vacancy isn't a plain one: when alone a host atom takes another element's site, and with the guest a host atom takes another element's site. The guest is hardly bound, or repelled, at the places tried near that vacancy, and one further off may bind it more.", "r²SCAN": 6.87, "r²SCAN+rVV10": 7.1, "PBEsol": 7.75, "RPBE": 6.38}, {"member": "V₂N (N site)", "note": "This crystal has empty places, and in the lowest interstitial at least one of its atoms has left its own site, which may take a high barrier. The values assume that such an atom stays near, though it may go off altogether and leave the guest with a vacancy. By the quicker settings, the guest in the undisturbed crystal lies about 0.2 eV higher, and would have a higher solution energy, a stronger binding to vacancies and perhaps a lower barrier, by up to that much. N has 2 kinds of site, and its lowest vacancy found is on the Wyckoff site 2d with or without the guest. Its own record lists a doubt.", "r²SCAN": 1.31, "r²SCAN+rVV10": 1.46, "PBEsol": 1.6, "RPBE": 0.83}, {"member": "V₂N (V site)", "note": "This crystal has empty places, and in the lowest interstitial at least one of its atoms has left its own site, which may take a high barrier. The values assume that such an atom stays near, though it may go off altogether and leave the guest with a vacancy. By the quicker settings, the guest in the undisturbed crystal lies about 0.2 eV higher, and would have a higher solution energy, a stronger binding to vacancies and perhaps a lower barrier, by up to that much. That vacancy isn't a plain one: with the guest a host atom leaves its site. The guest is hardly bound, or repelled, at the places tried near that vacancy, and one further off may bind it more. Its own record lists a doubt.", "r²SCAN": 2.64, "r²SCAN+rVV10": 2.77, "PBEsol": 2.87, "RPBE": 2.41}, {"member": "hexagonal VN (N site)", "r²SCAN": 2.17, "r²SCAN+rVV10": 2.33, "PBEsol": 2.28, "RPBE": 1.53}, {"member": "hexagonal VN (V site)", "r²SCAN": 8.13, "r²SCAN+rVV10": 8.3, "PBEsol": 8.08, "RPBE": 7.41}, {"member": "ZrN (N site)", "r²SCAN": 1.44, "r²SCAN+rVV10": 1.59, "PBEsol": 1.79, "RPBE": 0.97}, {"member": "ZrN (Zr site)", "note": "That vacancy isn't a plain one: with the guest a host atom leaves its site.", "r²SCAN": 5.66, "r²SCAN+rVV10": 5.91, "PBEsol": 6.65, "RPBE": 5.41}, {"member": "Nb₂N (N site)", "note": "This crystal has empty places, and in the lowest interstitial at least one of its atoms has left its own site, which may take a high barrier. The values assume that such an atom stays near, though it may go off altogether and leave the guest with a vacancy. By the quicker settings, the guest in the undisturbed crystal lies about 0.1 eV higher, and would have a higher solution energy, a stronger binding to vacancies and perhaps a lower barrier, by up to that much. N has 2 kinds of site, and its lowest vacancy found is on the Wyckoff site 2d with or without the guest. Its own record lists a doubt.", "r²SCAN": 1.08, "r²SCAN+rVV10": 1.23, "PBEsol": 1.33, "RPBE": 0.57}, {"member": "Nb₂N (Nb site)", "note": "This crystal has empty places, and in the lowest interstitial at least one of its atoms has left its own site, which may take a high barrier. The values assume that such an atom stays near, though it may go off altogether and leave the guest with a vacancy. By the quicker settings, the guest in the undisturbed crystal lies about 0.1 eV higher, and would have a higher solution energy, a stronger binding to vacancies and perhaps a lower barrier, by up to that much. The guest is hardly bound, or repelled, at the places tried near that vacancy, and one further off may bind it more. Its own record lists a doubt.", "r²SCAN": 2.4, "r²SCAN+rVV10": 2.57, "PBEsol": 2.77, "RPBE": 2.23}, {"member": "Nb₄N₃ (N site)", "note": "N has 2 kinds of site, and its lowest vacancy found is on the Wyckoff site 4d alone, and on the site 2a with the guest, so the binding energy includes that move.", "r²SCAN": 1.16, "r²SCAN+rVV10": 1.31, "PBEsol": 1.2, "RPBE": 0.5}, {"member": "Nb₄N₃ (Nb site)", "note": "Nb has 2 kinds of site, and its lowest vacancy found is on the Wyckoff site 4e with or without the guest.", "r²SCAN": 0.6, "r²SCAN+rVV10": 0.78, "PBEsol": 0.96, "RPBE": 0.35}, {"member": "hexagonal NbN (N site)", "r²SCAN": 1.79, "r²SCAN+rVV10": 1.93, "PBEsol": 1.83, "RPBE": 1.14}, {"member": "hexagonal NbN (Nb site)", "note": "That vacancy isn't a plain one: with the guest a host atom leaves its site.", "r²SCAN": 6.71, "r²SCAN+rVV10": 6.88, "PBEsol": 6.63, "RPBE": 5.89}, {"member": "orthorhombic MoN (Mo site)", "note": "That vacancy isn't a plain one: with the guest a host atom leaves its site. Its own record lists a doubt.", "r²SCAN": 3.52, "r²SCAN+rVV10": 3.7, "PBEsol": 4.06, "RPBE": 3.15}, {"member": "orthorhombic MoN (N site)", "note": "Its own record lists a doubt.", "r²SCAN": 0.97, "r²SCAN+rVV10": 1.12, "PBEsol": 1.27, "RPBE": 0.46}, {"member": "HfN (Hf site)", "note": "That vacancy isn't a plain one: with the guest a host atom leaves its site.", "r²SCAN": 4.72, "r²SCAN+rVV10": 5.01, "PBEsol": 5.77, "RPBE": 4.42}, {"member": "HfN (N site)", "r²SCAN": 1.08, "r²SCAN+rVV10": 1.24, "PBEsol": 1.44, "RPBE": 0.6}, {"member": "Ta₂N (N site)", "note": "This crystal has empty places, and in the lowest interstitial at least one of its atoms has left its own site, which may take a high barrier. The values assume that such an atom stays near, though it may go off altogether and leave the guest with a vacancy. By the quicker settings, the guest in the undisturbed crystal lies about 0.2 eV higher, and would have a higher solution energy, a stronger binding to vacancies and perhaps a lower barrier, by up to that much. N has 2 kinds of site, and its lowest vacancy found is on the Wyckoff site 2d with or without the guest. Its own record lists a doubt.", "r²SCAN": 0.75, "r²SCAN+rVV10": 0.9, "PBEsol": 1.01, "RPBE": 0.25}, {"member": "Ta₂N (Ta site)", "note": "This crystal has empty places, and in the lowest interstitial at least one of its atoms has left its own site, which may take a high barrier. The values assume that such an atom stays near, though it may go off altogether and leave the guest with a vacancy. By the quicker settings, the guest in the undisturbed crystal lies about 0.2 eV higher, and would have a higher solution energy, a stronger binding to vacancies and perhaps a lower barrier, by up to that much. That vacancy isn't a plain one: with the guest a host atom leaves its site. Its own record lists a doubt.", "r²SCAN": 1.94, "r²SCAN+rVV10": 2.11, "PBEsol": 2.31, "RPBE": 1.78}, {"member": "Ta₄N₅ (N site)", "note": "N has 2 kinds of site, and its lowest vacancy found is on the Wyckoff site 8h with or without the guest.", "r²SCAN": 1.23, "r²SCAN+rVV10": 1.4, "PBEsol": 1.75, "RPBE": 0.86}, {"member": "Ta₄N₅ (Ta site)", "note": "That vacancy isn't a plain one: with the guest a host atom leaves its site. The guest is hardly bound, or repelled, at the places tried near that vacancy, and one further off may bind it more.", "r²SCAN": 4.96, "r²SCAN+rVV10": 5.18, "PBEsol": 6.04, "RPBE": 4.76}, {"member": "Ta₅N₆ (N site)", "note": "Its own record lists a doubt.", "r²SCAN": 1.02, "r²SCAN+rVV10": 1.16, "PBEsol": 1.32, "RPBE": 0.55}, {"member": "Ta₅N₆ (Ta site)", "note": "Ta has 2 kinds of site, and its lowest vacancy found is on the Wyckoff site 4d with or without the guest. That vacancy isn't a plain one: with the guest a host atom leaves its site. The guest is hardly bound, or repelled, at the places tried near that vacancy, and one further off may bind it more. Its own record lists a doubt.", "r²SCAN": 3.8, "r²SCAN+rVV10": 4.05, "PBEsol": 5.14, "RPBE": 3.68}, {"member": "ordered Ta₄N₃ (N site)", "note": "N has 2 kinds of site, and its lowest vacancy found is on the Wyckoff site 4d with or without the guest.", "r²SCAN": 0.86, "r²SCAN+rVV10": 1.01, "PBEsol": 0.92, "RPBE": 0.23}, {"member": "ordered TiTaN₂ (N site)", "note": "Its own record lists a doubt.", "r²SCAN": 0.71, "r²SCAN+rVV10": 0.89, "PBEsol": 1.41, "RPBE": 0.45}, {"member": "ordered TiTaN₂ (Ta site)", "note": "That vacancy isn't a plain one: when alone a host atom takes another element's site, and with the guest a host atom leaves its site. The guest is hardly bound, or repelled, at the places tried near that vacancy, and one further off may bind it more. Its own record lists a doubt.", "r²SCAN": 2.95, "r²SCAN+rVV10": 3.2, "PBEsol": 4.66, "RPBE": 3.27}, {"member": "ordered TiTaN₂ (Ti site)", "note": "That vacancy isn't a plain one: with the guest a host atom leaves its site. Its own record lists a doubt.", "r²SCAN": 4.58, "r²SCAN+rVV10": 4.81, "PBEsol": 5.83, "RPBE": 4.6}, {"member": "ε-TaN (N site)", "note": "In the lowest interstitial at least one of the host's atoms has left its own site, which may take a high barrier. The values assume that such an atom stays near, though it may go off altogether and leave the guest with a vacancy. By the quicker settings, the guest in the undisturbed crystal lies about 2.0 eV higher, and would have a higher solution energy, a stronger binding to vacancies and perhaps a lower barrier, by up to that much. Its own record lists a doubt.", "r²SCAN": 1.26, "r²SCAN+rVV10": 1.41, "PBEsol": 1.41, "RPBE": 0.68}, {"member": "ε-TaN (Ta site)", "note": "In the lowest interstitial at least one of the host's atoms has left its own site, which may take a high barrier. The values assume that such an atom stays near, though it may go off altogether and leave the guest with a vacancy. By the quicker settings, the guest in the undisturbed crystal lies about 2.0 eV higher, and would have a higher solution energy, a stronger binding to vacancies and perhaps a lower barrier, by up to that much. Ta has 2 kinds of site, and its lowest vacancy found is on the Wyckoff site 2d alone, and on the site 1a with the guest, so the binding energy includes that move. That vacancy isn't a plain one: with the guest a host atom leaves its site. The guest is hardly bound, or repelled, at the places tried near that vacancy, and one further off may bind it more. Its own record lists a doubt.", "r²SCAN": 5.91, "r²SCAN+rVV10": 6.06, "PBEsol": 5.73, "RPBE": 5.16}, {"member": "θ-TaN (N site)", "r²SCAN": 1.49, "r²SCAN+rVV10": 1.64, "PBEsol": 1.64, "RPBE": 0.86}, {"member": "θ-TaN (Ta site)", "note": "That vacancy isn't a plain one: with the guest a host atom leaves its site.", "r²SCAN": 6.67, "r²SCAN+rVV10": 6.85, "PBEsol": 6.62, "RPBE": 5.83}, {"member": "NbO-type WN (N site)", "r²SCAN": 2.14, "r²SCAN+rVV10": 2.29, "PBEsol": 2.38, "RPBE": 1.59}, {"member": "NbO-type WN (W site)", "r²SCAN": 3.19, "r²SCAN+rVV10": 3.36, "PBEsol": 3.74, "RPBE": 2.94}], "agreement": {"margin": 0.03, "all methods": {"on_each_member's_sign": {"agree": 42, "disagree": 0}, "on_each_pair's_order": {"agree": 810, "disagree": 36, "too_close_to_tell": 15}}, "r²SCAN+rVV10 against r²SCAN": {"on_each_member's_sign": {"agree": 42, "disagree": 0}, "on_each_pair's_order": {"agree": 852, "disagree": 0, "too_close_to_tell": 9}, "mean_difference": 0.17, "mean_absolute_difference_as_percent_of_the_mean_size": 5.6, "mean_absolute_difference_in_changes_between_members_as_percent_of_their_mean_size": 1.7}, "PBEsol against r²SCAN": {"on_each_member's_sign": {"agree": 42, "disagree": 0}, "on_each_pair's_order": {"agree": 814, "disagree": 31, "too_close_to_tell": 16}, "mean_difference": 0.413, "mean_absolute_difference_as_percent_of_the_mean_size": 14.2, "mean_absolute_difference_in_changes_between_members_as_percent_of_their_mean_size": 18.2}, "RPBE against r²SCAN": {"on_each_member's_sign": {"agree": 42, "disagree": 0}, "on_each_pair's_order": {"agree": 829, "disagree": 20, "too_close_to_tell": 12}, "mean_difference": -0.423, "mean_absolute_difference_as_percent_of_the_mean_size": 14.5, "mean_absolute_difference_in_changes_between_members_as_percent_of_their_mean_size": 10.8}}}, {"quantity": "the static binding energy of an interstitial guest to the vacancy, positive where they attract, in eV", "methods_and_checks": ["Calculated in VASP, in an ideal crystal, at r²SCAN's structures, which began from learned potentials' searches. The other methods are single points. We found no sound measurement for this sort of guest and host, so these values are unchecked."], "members": [{"member": "TiN (N site)", "r²SCAN": 7.12, "r²SCAN+rVV10": 7.25, "PBEsol": 6.74, "RPBE": 6.34}, {"member": "TiN (Ti site)", "note": "That vacancy isn't a plain one: with the guest a host atom leaves its site.", "r²SCAN": 1.2, "r²SCAN+rVV10": 1.27, "PBEsol": 1.29, "RPBE": 1.1}, {"member": "Ti₂AlN (Al site)", "note": "In the lowest interstitial at least one of the host's atoms has left its own site, which may take a high barrier. The values assume that such an atom stays near, though it may go off altogether and leave the guest with a vacancy. By the quicker settings, the guest in the undisturbed crystal lies about 0.6 eV higher, and would have a higher solution energy, a stronger binding to vacancies and perhaps a lower barrier, by up to that much. The guest is hardly bound, or repelled, at the places tried near that vacancy, and one further off may bind it more. Its own record lists a doubt.", "r²SCAN": -0.11, "r²SCAN+rVV10": -0.05, "PBEsol": -0.01, "RPBE": -0.2}, {"member": "Ti₂AlN (N site)", "note": "In the lowest interstitial at least one of the host's atoms has left its own site, which may take a high barrier. The values assume that such an atom stays near, though it may go off altogether and leave the guest with a vacancy. By the quicker settings, the guest in the undisturbed crystal lies about 0.6 eV higher, and would have a higher solution energy, a stronger binding to vacancies and perhaps a lower barrier, by up to that much. Its own record lists a doubt.", "r²SCAN": 3.62, "r²SCAN+rVV10": 3.67, "PBEsol": 3.74, "RPBE": 3.38}, {"member": "Ti₂AlN (Ti site)", "note": "In the lowest interstitial at least one of the host's atoms has left its own site, which may take a high barrier. The values assume that such an atom stays near, though it may go off altogether and leave the guest with a vacancy. By the quicker settings, the guest in the undisturbed crystal lies about 0.6 eV higher, and would have a higher solution energy, a stronger binding to vacancies and perhaps a lower barrier, by up to that much. The guest is hardly bound, or repelled, at the places tried near that vacancy, and one further off may bind it more. Its own record lists a doubt.", "r²SCAN": -0.66, "r²SCAN+rVV10": -0.64, "PBEsol": -0.48, "RPBE": -0.66}, {"member": "Ti₂N (N site)", "note": "This crystal has empty places, and in the lowest interstitial at least one of its atoms has left its own site, which may take a high barrier. By the quicker settings, the guest in the undisturbed crystal lies about 0.1 eV higher, and would have a higher solution energy, a stronger binding to vacancies and perhaps a lower barrier, by up to that much. Its own record lists a doubt.", "r²SCAN": 2.01, "r²SCAN+rVV10": 2.02, "PBEsol": 2.1, "RPBE": 1.96}, {"member": "Ti₂N (Ti site)", "note": "This crystal has empty places, and in the lowest interstitial at least one of its atoms has left its own site, which may take a high barrier. By the quicker settings, the guest in the undisturbed crystal lies about 0.1 eV higher, and would have a higher solution energy, a stronger binding to vacancies and perhaps a lower barrier, by up to that much. Its own record lists a doubt.", "r²SCAN": 0.15, "r²SCAN+rVV10": 0.16, "PBEsol": 0.21, "RPBE": 0.15}, {"member": "ordered TiAlN₂ (Al site)", "note": "That vacancy isn't a plain one: when alone a host atom takes another element's site, and with the guest a host atom leaves its site. The guest is hardly bound, or repelled, at the places tried near that vacancy, and one further off may bind it more.", "r²SCAN": -0.05, "r²SCAN+rVV10": -0.02, "PBEsol": 0.13, "RPBE": -0.06}, {"member": "ordered TiAlN₂ (N site)", "r²SCAN": 6.76, "r²SCAN+rVV10": 6.85, "PBEsol": 6.34, "RPBE": 5.93}, {"member": "ordered TiAlN₂ (Ti site)", "note": "That vacancy isn't a plain one: when alone a host atom takes another element's site, and with the guest a host atom takes another element's site. The guest is hardly bound, or repelled, at the places tried near that vacancy, and one further off may bind it more.", "r²SCAN": 0.02, "r²SCAN+rVV10": 0.03, "PBEsol": 0.08, "RPBE": 0.05}, {"member": "V₂N (N site)", "note": "This crystal has empty places, and in the lowest interstitial at least one of its atoms has left its own site, which may take a high barrier. The values assume that such an atom stays near, though it may go off altogether and leave the guest with a vacancy. By the quicker settings, the guest in the undisturbed crystal lies about 0.2 eV higher, and would have a higher solution energy, a stronger binding to vacancies and perhaps a lower barrier, by up to that much. N has 2 kinds of site, and its lowest vacancy found is on the Wyckoff site 2d with or without the guest. Its own record lists a doubt.", "r²SCAN": 2.22, "r²SCAN+rVV10": 2.23, "PBEsol": 2.08, "RPBE": 1.99}, {"member": "V₂N (V site)", "note": "This crystal has empty places, and in the lowest interstitial at least one of its atoms has left its own site, which may take a high barrier. The values assume that such an atom stays near, though it may go off altogether and leave the guest with a vacancy. By the quicker settings, the guest in the undisturbed crystal lies about 0.2 eV higher, and would have a higher solution energy, a stronger binding to vacancies and perhaps a lower barrier, by up to that much. That vacancy isn't a plain one: with the guest a host atom leaves its site. The guest is hardly bound, or repelled, at the places tried near that vacancy, and one further off may bind it more. Its own record lists a doubt.", "r²SCAN": -0.02, "r²SCAN+rVV10": -0.02, "PBEsol": 0.03, "RPBE": 0.02}, {"member": "hexagonal VN (N site)", "r²SCAN": 7.62, "r²SCAN+rVV10": 7.77, "PBEsol": 7.45, "RPBE": 6.88}, {"member": "hexagonal VN (V site)", "r²SCAN": 2.43, "r²SCAN+rVV10": 2.54, "PBEsol": 2.54, "RPBE": 2.06}, {"member": "ZrN (N site)", "r²SCAN": 6.07, "r²SCAN+rVV10": 6.15, "PBEsol": 5.94, "RPBE": 5.6}, {"member": "ZrN (Zr site)", "note": "That vacancy isn't a plain one: with the guest a host atom leaves its site.", "r²SCAN": 0.97, "r²SCAN+rVV10": 1.03, "PBEsol": 1.1, "RPBE": 0.93}, {"member": "Nb₂N (N site)", "note": "This crystal has empty places, and in the lowest interstitial at least one of its atoms has left its own site, which may take a high barrier. The values assume that such an atom stays near, though it may go off altogether and leave the guest with a vacancy. By the quicker settings, the guest in the undisturbed crystal lies about 0.1 eV higher, and would have a higher solution energy, a stronger binding to vacancies and perhaps a lower barrier, by up to that much. N has 2 kinds of site, and its lowest vacancy found is on the Wyckoff site 2d with or without the guest. Its own record lists a doubt.", "r²SCAN": 2.0, "r²SCAN+rVV10": 2.01, "PBEsol": 1.99, "RPBE": 1.93}, {"member": "Nb₂N (Nb site)", "note": "This crystal has empty places, and in the lowest interstitial at least one of its atoms has left its own site, which may take a high barrier. The values assume that such an atom stays near, though it may go off altogether and leave the guest with a vacancy. By the quicker settings, the guest in the undisturbed crystal lies about 0.1 eV higher, and would have a higher solution energy, a stronger binding to vacancies and perhaps a lower barrier, by up to that much. The guest is hardly bound, or repelled, at the places tried near that vacancy, and one further off may bind it more. Its own record lists a doubt.", "r²SCAN": -0.08, "r²SCAN+rVV10": -0.08, "PBEsol": -0.08, "RPBE": -0.02}, {"member": "Nb₄N₃ (N site)", "note": "N has 2 kinds of site, and its lowest vacancy found is on the Wyckoff site 4d alone, and on the site 2a with the guest, so the binding energy includes that move.", "r²SCAN": 0.63, "r²SCAN+rVV10": 0.62, "PBEsol": 0.52, "RPBE": 0.56}, {"member": "Nb₄N₃ (Nb site)", "note": "Nb has 2 kinds of site, and its lowest vacancy found is on the Wyckoff site 4e with or without the guest.", "r²SCAN": 0.36, "r²SCAN+rVV10": 0.39, "PBEsol": 0.21, "RPBE": 0.26}, {"member": "hexagonal NbN (N site)", "r²SCAN": 8.04, "r²SCAN+rVV10": 8.14, "PBEsol": 7.92, "RPBE": 7.42}, {"member": "hexagonal NbN (Nb site)", "note": "That vacancy isn't a plain one: with the guest a host atom leaves its site.", "r²SCAN": 2.16, "r²SCAN+rVV10": 2.24, "PBEsol": 2.13, "RPBE": 1.97}, {"member": "orthorhombic MoN (Mo site)", "note": "That vacancy isn't a plain one: with the guest a host atom leaves its site. Its own record lists a doubt.", "r²SCAN+rVV10": 0.85, "PBEsol": 0.84, "RPBE": 0.6}, {"member": "orthorhombic MoN (N site)", "note": "Its own record lists a doubt.", "r²SCAN": 4.45, "r²SCAN+rVV10": 4.59, "PBEsol": 4.57, "RPBE": 4.05}, {"member": "HfN (Hf site)", "note": "That vacancy isn't a plain one: with the guest a host atom leaves its site.", "r²SCAN+rVV10": 0.85, "PBEsol": 0.94, "RPBE": 0.71}, {"member": "HfN (N site)", "r²SCAN": 6.38, "r²SCAN+rVV10": 6.53, "PBEsol": 6.43, "RPBE": 5.93}, {"member": "Ta₂N (N site)", "note": "This crystal has empty places, and in the lowest interstitial at least one of its atoms has left its own site, which may take a high barrier. The values assume that such an atom stays near, though it may go off altogether and leave the guest with a vacancy. By the quicker settings, the guest in the undisturbed crystal lies about 0.2 eV higher, and would have a higher solution energy, a stronger binding to vacancies and perhaps a lower barrier, by up to that much. N has 2 kinds of site, and its lowest vacancy found is on the Wyckoff site 2d with or without the guest. Its own record lists a doubt.", "r²SCAN": 2.24, "r²SCAN+rVV10": 2.25, "PBEsol": 2.13, "RPBE": 2.1}, {"member": "Ta₂N (Ta site)", "note": "This crystal has empty places, and in the lowest interstitial at least one of its atoms has left its own site, which may take a high barrier. The values assume that such an atom stays near, though it may go off altogether and leave the guest with a vacancy. By the quicker settings, the guest in the undisturbed crystal lies about 0.2 eV higher, and would have a higher solution energy, a stronger binding to vacancies and perhaps a lower barrier, by up to that much. That vacancy isn't a plain one: with the guest a host atom leaves its site. Its own record lists a doubt.", "r²SCAN": 0.18, "r²SCAN+rVV10": 0.18, "PBEsol": 0.12, "RPBE": 0.19}, {"member": "Ta₄N₅ (N site)", "note": "N has 2 kinds of site, and its lowest vacancy found is on the Wyckoff site 8h with or without the guest.", "r²SCAN": 4.56, "r²SCAN+rVV10": 4.57, "PBEsol": 4.58, "RPBE": 4.45}, {"member": "Ta₄N₅ (Ta site)", "note": "That vacancy isn't a plain one: with the guest a host atom leaves its site. The guest is hardly bound, or repelled, at the places tried near that vacancy, and one further off may bind it more.", "r²SCAN": -0.05, "r²SCAN+rVV10": -0.03, "PBEsol": 0.38, "RPBE": 0.28}, {"member": "Ta₅N₆ (N site)", "note": "Its own record lists a doubt.", "r²SCAN": 5.3, "r²SCAN+rVV10": 5.35, "PBEsol": 5.44, "RPBE": 5.07}, {"member": "Ta₅N₆ (Ta site)", "note": "Ta has 2 kinds of site, and its lowest vacancy found is on the Wyckoff site 4d with or without the guest. That vacancy isn't a plain one: with the guest a host atom leaves its site. The guest is hardly bound, or repelled, at the places tried near that vacancy, and one further off may bind it more. Its own record lists a doubt.", "r²SCAN": -0.21, "r²SCAN+rVV10": -0.24, "PBEsol": -0.35, "RPBE": -0.25}, {"member": "ordered Ta₄N₃ (N site)", "note": "N has 2 kinds of site, and its lowest vacancy found is on the Wyckoff site 4d with or without the guest.", "r²SCAN": 0.64, "r²SCAN+rVV10": 0.63, "PBEsol": 0.61, "RPBE": 0.61}, {"member": "ordered TiTaN₂ (N site)", "note": "Its own record lists a doubt.", "r²SCAN": 4.87, "r²SCAN+rVV10": 4.98, "PBEsol": 5.79, "RPBE": 5.03}, {"member": "ordered TiTaN₂ (Ta site)", "note": "That vacancy isn't a plain one: when alone a host atom takes another element's site, and with the guest a host atom leaves its site. The guest is hardly bound, or repelled, at the places tried near that vacancy, and one further off may bind it more. Its own record lists a doubt.", "r²SCAN+rVV10": 0.15, "PBEsol": 0.54, "RPBE": 0.26}, {"member": "ordered TiTaN₂ (Ti site)", "note": "That vacancy isn't a plain one: with the guest a host atom leaves its site. Its own record lists a doubt.", "r²SCAN": 0.21, "r²SCAN+rVV10": 0.29, "RPBE": 0.38}, {"member": "ε-TaN (N site)", "note": "In the lowest interstitial at least one of the host's atoms has left its own site, which may take a high barrier. The values assume that such an atom stays near, though it may go off altogether and leave the guest with a vacancy. By the quicker settings, the guest in the undisturbed crystal lies about 2.0 eV higher, and would have a higher solution energy, a stronger binding to vacancies and perhaps a lower barrier, by up to that much. Its own record lists a doubt.", "r²SCAN": 4.44, "r²SCAN+rVV10": 4.48, "PBEsol": 4.28, "RPBE": 4.03}, {"member": "ε-TaN (Ta site)", "note": "In the lowest interstitial at least one of the host's atoms has left its own site, which may take a high barrier. The values assume that such an atom stays near, though it may go off altogether and leave the guest with a vacancy. By the quicker settings, the guest in the undisturbed crystal lies about 2.0 eV higher, and would have a higher solution energy, a stronger binding to vacancies and perhaps a lower barrier, by up to that much. Ta has 2 kinds of site, and its lowest vacancy found is on the Wyckoff site 2d alone, and on the site 1a with the guest, so the binding energy includes that move. That vacancy isn't a plain one: with the guest a host atom leaves its site. The guest is hardly bound, or repelled, at the places tried near that vacancy, and one further off may bind it more. Its own record lists a doubt.", "r²SCAN+rVV10": -0.69, "PBEsol": -0.38, "RPBE": -0.85}, {"member": "θ-TaN (N site)", "r²SCAN": 9.56, "r²SCAN+rVV10": 9.73, "PBEsol": 9.12, "RPBE": 8.74}, {"member": "θ-TaN (Ta site)", "note": "That vacancy isn't a plain one: with the guest a host atom leaves its site.", "r²SCAN": 2.91, "r²SCAN+rVV10": 3.06, "PBEsol": 2.8, "RPBE": 2.62}, {"member": "NbO-type WN (N site)", "r²SCAN": 1.09, "r²SCAN+rVV10": 1.13, "PBEsol": 1.04, "RPBE": 1.11}, {"member": "NbO-type WN (W site)", "r²SCAN": 1.07, "r²SCAN+rVV10": 1.06, "PBEsol": 0.99, "RPBE": 1.04}]}]}